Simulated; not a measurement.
{"formula": "Sr2La3Sn4", "space_group": "P2_1/c", "property": "plasma frequency and Fermi velocity", "method": {"name": "r²SCAN", "program": "The DFT code and BoltzTraP2 26.3.1", "known_error": "In our tests on 28 metals, its plasma frequencies missed the measured ones by 13% in the median and were mostly too high, most of all in the magnets Fe and FeSn, at 1.7 and 2.6 times the measured."}, "notes": ["BoltzTraP2 interpolated the bands from 280 irreducible k-points. The sums over the Fermi surface are at 300 K, without spin–orbit coupling. The plasma frequency is Drude's, unscreened. All electrons are taken to have one mean free path λ, which isn't calculated. Correlations that make electrons heavier are left out.", "These are the figures of the magnetic order that is given, and can change much with that order.", "The remaining notes are on the crystal's structure and ground state.", "r²SCAN can give a metal moments that are too large, or that the real one lacks, and can choose the wrong order."], "caution": "The crystal's structure or ground state is in some doubt; see the notes after the results.", "structure": {"cell": {"a": 8.724, "b": 8.854, "c": 8.475, "beta": 106.5}, "sites": [["Sr", "4e", 0.3038, 0.1822, 0.4241], ["La", "2a", 0, 0, 0], ["La", "4e", 0.2561, 0.6723, 0.2473], ["Sn", "4e", -0.0007, 0.1213, 0.6263], ["Sn", "4e", 0.4155, 0.5348, 0.6291]], "relaxed_in": "r²SCAN", "starting_structure": "a guess, made by putting other elements into another crystal's structure, and relaxing or resizing it with learned potentials"}, "values": {"plasma_frequency_eV": 0.81, "rms_fermi_velocity_1e5_m_per_s": 1.62, "resistivity_times_mean_free_path_1e-16_ohm_m2": 138, "lowest_plasma_frequency_eV": 0.62, "highest_plasma_frequency_eV": 0.98, "resistivity_times_mean_free_path_along_best_axis_1e-16_ohm_m2": 106, "resistivity_times_mean_free_path_along_worst_axis_1e-16_ohm_m2": 202, "spin_polarisation_of_current_percent": 78}, "ground_state": {"method": "r²SCAN", "program": "dft", "energy_above_hull_meV_per_atom": 0, "magnetic_order": "ferromagnetic", "kind_of_order_is_decided_in_this_method": false}, "notes_on_the_results": {"notes": ["The plasma frequency is 0.98 eV at 3° from c, 0.80 along b and 0.62 at 3° from the normal to the bc plane, with a root mean square of 0.81.", "The resistivity times λ is 106 × 10⁻¹⁶ Ω m² at 9° from c, 136 along b and 202 at 9° from the normal to the bc plane, with a harmonic mean of 138.", "The mean plasma frequency is 0.77 eV for the majority spin and 0.27 eV for the minority spin, which add in squares. In these sums the two spins have 0.27 and 0.06 states per eV and atom, with root-mean-square velocities of 1.69 and 1.25 × 10⁵ m/s. With one relaxation time, the current's spin polarisation is 78%, in favour of the majority spin.", "The remaining notes are on the crystal's structure and ground state.", "The magnetic order is undecided, since the lowest states are too close to rank with confidence."]}, "run_times": {"this_property": ["r²SCAN single point with band energies, 5 runs (18 atoms, 144 k-points, spin-polarised): from 97 s (bands at 44 k-points) to 3.3 min (bands at 320 k-points) on 16 vCPUs (AMD EPYC), summing to 11 min.", "BoltzTraP2, band interpolation and Boltzmann transport, 3 runs (18 atoms): from 2 s (14 bands, 44 irreducible k-points) to 3 s (15 bands, 106 irreducible k-points) on 4 vCPUs (AMD EPYC), summing to 7 s.", "Together these used 3.0 vCPU-hours."]}}